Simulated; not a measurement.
{"material": "P-1 HfZrO₄(110) [baddeleyite (110)] on Pnma GaO₂H(100)", "family": "junctions of semiconductors and insulators", "design": {"substrate": "GaO2H", "film": "HfZrO4", "fit": 1}, "method": "One abrupt interface between two stoichiometric slabs in vacuum, at 0 K, with the film strained to the substrate. Indices are on the axes of each space group's standard setting. Each crystal was relaxed beforehand in r²SCAN+rVV10 in VASP. The learned potential PET-MAD ranked its faces and endings, and with D3 chose the arrangement, and but for magnetic metals and some other magnets set the film's thinning and inner displacements and each slab's far face, which DFT holds as they are. r²SCAN+rVV10 in our DFT code (PAW, 480 eV, dipole correction) relaxed up to 6 Å on each side of the interface, and the same atoms of each slab alone, for up to three pairs of endings. The values are those of the pair with the highest work of separation less the cost of its two cuts, which is the potential's less what the bare slabs gain in DFT. Band edges are those of the unstrained bulk crystals in HSE06, plus any spin–orbit shift from r²SCAN in VASP, lined up by the atoms' potentials in each slab's middle, and followed to the interface along any field there.", "check_against_measurements": {"summary": "The valence offsets were compared with published measurements on 103 pairs, whatever face was measured, and the conduction offsets on 40, many of them derived from measured gaps. They were 0.91 and 0.93 eV off (root mean square). Half of the valence offsets were within 0.38 eV, but 19 missed by over 1 eV, and the worst by 3.9 eV. Sorted afterwards, those with a face that is said to be made neutral by a partly filled plane, or with a warning of a field, did no better than predicting no change, and those with a gap of over 6 eV were about 1.2 eV off. The work and the dipole are unchecked. About a fifth of the library was added after this comparison: most of its magnets, ordered alloys and semimetals, every crystal of over 24 atoms, and those with Pr, Nd or a noble gas.", "properties": {"valence offset": {"bar": "missed, with a mean error in a change of 0.92 eV, against a bar of 0.35 and 1.76 for predicting no change", "least_change_taken_as_resolved": "0.95 eV"}, "conduction offset": {"bar": "missed, with a mean error in a change of 0.70 eV, against a bar of 0.35 and 1.42 for predicting no change", "least_change_taken_as_resolved": "0.95 eV"}}}, "warnings": ["HfZrO₄ is a small ordered cell, which stands for a crystal whose mixed atoms are usually disordered. Its gap and band edges may differ from a random one's by a few tenths of an eV.", "Nothing tests how far the two crystals would react in time, or whether this interface could be grown. Other faces, endings or oxygen contents can give very different values."], "caution": "Some of these results are doubtful; see the notes after them.", "substrate": {"formula": "GaO2H", "space_group": "Pnma", "lattice_lengths_A": [9.763, 2.968, 4.479], "face": "(100)", "cells_in_the_ending": 1, "outer_planes_before_relaxing": "O, H at 0.3 Å, Ga at 0.8 Å, O at 1.3 Å", "on_the_relaxed_bare_face": "each element's outermost atom lies at a depth of 0.0 Å for O, 0.1 Å for H and 1.0 Å for Ga", "hse06_gap_eV": 5.52, "r2scan_rvv10_gap_without_spin_orbit_coupling_eV": 4.35, "spin_orbit_coupling_included": true, "bare_ionisation_energy_eV": 8.71, "bare_electron_affinity_eV": 3.19}, "film": {"formula": "HfZrO4", "space_group": "P-1", "lattice_lengths_A": [5.118, 5.194, 5.295], "face": "(110)", "cells_in_the_ending": 1, "outer_planes_before_relaxing": "ZrO₃, Hf at 0.5 Å, O at 0.8 Å, O at 1.5 Å", "on_the_relaxed_bare_face": "each element's outermost atom lies at a depth of 0.0 Å for O, 0.4 Å for Zr and 0.5 Å for Hf", "note": "The lattice lengths are the unstrained crystal's, and the bare levels the strained film's.", "hse06_gap_eV": 5.37, "r2scan_rvv10_gap_without_spin_orbit_coupling_eV": 4.29, "spin_orbit_coupling_included": true, "bare_ionisation_energy_eV": 6.91, "bare_electron_affinity_eV": 1.54}, "fit": "1 cell of HfZrO₄(110) on 3 of GaO₂H(100), with [001] along [011], in 39.9 Å² and 156 atoms; the film is strained by +4.7% and −0.6% in the plane and −1.5% along its normal", "values": {"valence_offset_eV": 0.93, "conduction_offset_eV": 0.78, "work_of_separation_J_per_m2": 1.23, "shortest_distance_across_A": 0.98, "interface_dipole_eV": -0.87, "alignment": "staggered (type II), with the lower conduction edge in GaO₂H and the higher valence edge in HfZrO₄"}, "standard_errors": {}, "definitions": {"valence_offset_eV": "The film's valence edge less the substrate's.", "conduction_offset_eV": "The film's conduction edge less the substrate's.", "work_of_separation_J_per_m2": "The energy to part the interface into two relaxed slabs, with the film still strained.", "shortest_distance_across_A": "The shortest distance between an atom of the substrate and one of the film.", "interface_dipole_eV": "How far joining raises the film's levels against the substrate's, from where a common vacuum level puts them."}, "search": ["the learned potential PET-MAD, with D3's dispersion, relaxed 32 placings, and has a work of separation of 1.23 J/m² for this one", "GaO₂H ends, before relaxing and in one cell of its face, in O, H at 0.3 Å, Ga at 0.8 Å, O at 1.3 Å", "HfZrO₄ ends, before relaxing and in one cell of its face, in ZrO₃, Hf at 0.5 Å, O at 0.8 Å, O at 1.5 Å", "HfZrO₄'s indices are on its ordered cell's axes, and its (110) is the (110) face of its parent baddeleyite"], "other_endings": [], "bonding": "shortest distance across 0.98 Å (O–H, the film's atom first); contacts within 1.17 times their covalent radii and 0.7 Å of both atoms' shortest: O–H 2.5 per nm² at 0.98 Å, Zr–O 2.5 per nm² at 2.19 Å, Hf–O 2.5 per nm² at 2.26 Å", "structure": {"cell_A": [[2.968, 4.479, 0.0], [-5.936, 4.479, 0.0], [0.0, 0.0, 50.4]], "symbols": "O H Ga O O Ga H O O H Ga O O Ga H O O H Ga O O Ga H O O H Ga O O Ga H O O H Ga O O Ga H O O H Ga O O Ga H O O H Ga O O Ga H O O H Ga O O Ga H O O H Ga O O Ga H O O H Ga O O Ga H O O H Ga O O Ga H O O H Ga O O Ga H O O O O Zr Hf O O Hf Zr O O O O O O Zr Hf O O Hf Zr O O O O O O Zr Hf O O Hf Zr O O O O O O Zr Hf O O Hf Zr O O O O O O Zr Hf O O Hf Zr O O O", "substrate_atoms": 96, "positions_from_the_learned_potential_A": [[-2.23, 5.08, 6.85], [-2.22, 6.04, 7.02], [-3.71, 4.25, 7.85], [-2.23, 7.52, 8.23], [-0.74, 5.33, 9.41], [-2.23, 6.48, 9.85], [-3.71, 4.06, 10.38], [-3.71, 3.12, 10.71], [-2.23, 5.83, 11.81], [-2.23, 4.89, 12.16], [-0.74, 6.96, 12.66], [-2.23, 8.09, 13.15], [-0.74, 5.85, 14.25], [-2.23, 4.72, 14.74], [-0.74, 7.13, 15.25], [-3.71, 3.59, 15.59], [-2.23, 5.37, 16.69], [-2.23, 6.31, 17.04], [-3.71, 4.24, 17.54], [-2.23, 7.58, 18.03], [-0.74, 5.34, 19.14], [-2.23, 6.48, 19.63], [-3.71, 4.07, 20.13], [-3.71, 3.13, 20.48], [-2.2, 5.83, 21.58], [-2.25, 4.9, 21.91], [-0.74, 6.91, 22.5], [-2.18, 8.1, 22.91], [-0.74, 5.8, 24.14], [-2.27, 4.72, 24.51], [-3.27, 2.64, 26.54], [-3.72, 4.38, 25.75], [-5.19, 5.08, 6.85], [0.74, 1.56, 7.02], [2.23, 4.25, 7.85], [0.74, 3.04, 8.23], [-3.71, 5.33, 9.41], [0.74, 2.0, 9.85], [2.23, 4.06, 10.38], [-3.71, 7.6, 10.71], [0.74, 1.35, 11.81], [-5.19, 4.89, 12.16], [-3.71, 6.96, 12.66], [0.74, 3.61, 13.15], [-3.71, 5.85, 14.25], [-5.19, 4.72, 14.74], [-3.71, 7.13, 15.25], [2.23, 3.59, 15.59], [-5.19, 5.37, 16.69], [0.74, 1.83, 17.04], [2.23, 4.24, 17.54], [0.74, 3.1, 18.03], [-3.71, 5.34, 19.14], [0.74, 2.0, 19.63], [2.23, 4.07, 20.13], [-3.71, 7.61, 20.48], [0.72, 1.36, 21.56], [-5.16, 4.9, 21.9], [-3.7, 7.0, 22.37], [0.72, 3.63, 22.86], [-3.71, 5.9, 23.9], [-5.18, 4.72, 24.48], [-3.69, 7.25, 24.81], [2.26, 3.69, 25.2], [0.74, 5.08, 6.85], [0.74, 6.04, 7.02], [-0.74, 4.25, 7.85], [-2.23, 3.04, 8.23], [-0.74, 0.85, 9.41], [-2.23, 2.0, 9.85], [-0.74, 4.06, 10.38], [-0.74, 3.12, 10.71], [0.74, 5.83, 11.81], [0.74, 4.89, 12.16], [-0.74, 2.48, 12.66], [-2.23, 3.61, 13.15], [-0.74, 1.37, 14.25], [0.74, 4.72, 14.74], [-0.74, 2.65, 15.25], [-0.74, 3.59, 15.59], [0.74, 5.37, 16.69], [-2.23, 1.83, 17.04], [-0.74, 4.24, 17.54], [-2.23, 3.1, 18.03], [-0.74, 0.86, 19.14], [-2.23, 2.0, 19.63], [-0.74, 4.07, 20.13], [-0.74, 3.13, 20.48], [0.74, 5.85, 21.61], [0.73, 4.89, 21.93], [-0.75, 2.47, 22.42], [-2.25, 3.57, 23.0], [-0.74, 1.43, 24.07], [0.76, 4.66, 24.46], [-0.74, 2.7, 24.98], [-0.74, 3.59, 25.48], [0.12, 4.99, 43.55], [-1.18, 2.85, 43.46], [-3.08, 8.14, 43.42], [-2.02, 4.72, 43.18], [0.93, 3.04, 43.04], [-3.95, 5.66, 43.24], [-3.21, 3.45, 42.12], [-2.16, 1.67, 41.96], [-5.09, 4.36, 41.88], [-1.35, 5.53, 41.57], [0.04, 1.81, 41.52], [1.39, 4.12, 41.37], [-2.39, 7.67, 40.06], [-3.81, 5.42, 39.95], [0.39, 6.37, 39.9], [1.2, 2.83, 39.72], [-1.69, 5.61, 39.55], [-0.61, 3.87, 39.34], [0.02, 1.5, 38.59], [-4.81, 4.27, 38.31], [-1.75, 2.53, 38.15], [2.04, 3.47, 38.02], [-2.66, 4.48, 37.93], [-1.13, 6.71, 37.85], [0.9, 5.71, 36.48], [-0.54, 3.45, 36.4], [-5.24, 4.47, 36.31], [-1.44, 5.41, 36.19], [1.61, 3.67, 36.03], [-3.22, 6.44, 35.74], [-2.62, 4.05, 35.02], [-1.51, 2.34, 34.74], [-4.39, 5.07, 34.58], [-0.6, 6.01, 34.45], [0.64, 2.55, 34.36], [2.16, 4.77, 34.28], [-4.7, 3.77, 32.91], [-3.18, 6.0, 32.83], [-1.94, 2.54, 32.74], [1.85, 3.48, 32.62], [-1.03, 6.21, 32.46], [0.08, 4.5, 32.17], [0.69, 2.12, 31.43], [-4.16, 4.87, 31.19], [-1.1, 3.15, 31.0], [2.69, 4.09, 30.87], [-2.01, 5.1, 30.78], [-3.45, 2.82, 30.72], [-1.41, 1.89, 29.32], [0.09, 4.14, 29.32], [-4.49, 4.97, 29.19], [-0.77, 6.04, 29.01], [2.32, 4.31, 28.81], [-2.49, 7.05, 28.53], [-1.89, 4.73, 27.77], [-0.74, 2.99, 27.64], [-3.8, 5.68, 27.51], [-2.75, 2.14, 27.2], [1.29, 3.1, 27.47], [-0.05, 1.01, 27.22]], "relaxed_positions_A": [[-2.23, 5.08, 6.85], [-2.22, 6.04, 7.02], [-3.71, 4.25, 7.85], [-2.23, 7.52, 8.23], [-0.74, 5.33, 9.41], [-2.23, 6.48, 9.85], [-3.71, 4.06, 10.38], [-3.71, 3.12, 10.71], [-2.23, 5.83, 11.81], [-2.23, 4.89, 12.16], [-0.74, 6.96, 12.66], [-2.23, 8.09, 13.15], [-0.74, 5.85, 14.25], [-2.23, 4.72, 14.74], [-0.74, 7.13, 15.25], [-3.71, 3.59, 15.59], [-2.23, 5.37, 16.69], [-2.23, 6.31, 17.04], [-3.71, 4.24, 17.54], [-2.23, 7.58, 18.03], [-0.74, 5.34, 19.14], [-2.23, 6.48, 19.63], [-3.71, 4.07, 20.13], [-3.71, 3.13, 20.48], [-2.2, 5.83, 21.57], [-2.25, 4.89, 21.9], [-0.74, 6.91, 22.5], [-2.18, 8.09, 22.91], [-0.75, 5.79, 24.11], [-2.27, 4.7, 24.51], [-3.26, 2.68, 26.55], [-3.72, 4.38, 25.75], [-5.19, 5.08, 6.85], [0.74, 1.56, 7.02], [2.23, 4.25, 7.85], [0.74, 3.04, 8.23], [-3.71, 5.33, 9.41], [0.74, 2.0, 9.85], [2.23, 4.06, 10.38], [-3.71, 7.6, 10.71], [0.74, 1.35, 11.81], [-5.19, 4.89, 12.16], [-3.71, 6.96, 12.66], [0.74, 3.61, 13.15], [-3.71, 5.85, 14.25], [-5.19, 4.72, 14.74], [-3.71, 7.13, 15.25], [2.23, 3.59, 15.59], [-5.19, 5.37, 16.69], [0.74, 1.83, 17.04], [2.23, 4.24, 17.54], [0.74, 3.1, 18.03], [-3.71, 5.34, 19.14], [0.74, 2.0, 19.63], [2.23, 4.07, 20.13], [-3.71, 7.61, 20.48], [0.72, 1.36, 21.55], [-5.15, 4.9, 21.89], [-3.7, 7.0, 22.38], [0.72, 3.62, 22.86], [-3.71, 5.88, 23.88], [-5.18, 4.71, 24.5], [-3.69, 7.24, 24.8], [2.26, 3.67, 25.2], [0.74, 5.08, 6.85], [0.74, 6.04, 7.02], [-0.74, 4.25, 7.85], [-2.23, 3.04, 8.23], [-0.74, 0.85, 9.41], [-2.23, 2.0, 9.85], [-0.74, 4.06, 10.38], [-0.74, 3.12, 10.71], [0.74, 5.83, 11.81], [0.74, 4.89, 12.16], [-0.74, 2.48, 12.66], [-2.23, 3.61, 13.15], [-0.74, 1.37, 14.25], [0.74, 4.72, 14.74], [-0.74, 2.65, 15.25], [-0.74, 3.59, 15.59], [0.74, 5.37, 16.69], [-2.23, 1.83, 17.04], [-0.74, 4.24, 17.54], [-2.23, 3.1, 18.03], [-0.74, 0.86, 19.14], [-2.23, 2.0, 19.63], [-0.74, 4.07, 20.13], [-0.74, 3.13, 20.48], [0.74, 5.84, 21.59], [0.73, 4.89, 21.92], [-0.75, 2.46, 22.43], [-2.24, 3.56, 22.99], [-0.74, 1.42, 24.06], [0.76, 4.65, 24.47], [-0.74, 2.7, 24.99], [-0.74, 3.59, 25.47], [0.12, 4.99, 43.54], [-1.18, 2.85, 43.46], [-3.08, 8.15, 43.41], [-2.02, 4.72, 43.17], [0.93, 3.04, 43.04], [-3.95, 5.66, 43.24], [-3.21, 3.45, 42.12], [-2.16, 1.67, 41.95], [-5.09, 4.36, 41.87], [-1.35, 5.53, 41.57], [0.04, 1.81, 41.52], [1.39, 4.12, 41.37], [-2.39, 7.67, 40.06], [-3.81, 5.42, 39.94], [0.39, 6.37, 39.89], [1.2, 2.83, 39.71], [-1.69, 5.62, 39.55], [-0.61, 3.87, 39.34], [0.02, 1.51, 38.58], [-4.81, 4.27, 38.3], [-1.75, 2.53, 38.14], [2.04, 3.47, 38.01], [-2.66, 4.48, 37.92], [-1.13, 6.71, 37.84], [0.9, 5.71, 36.47], [-0.54, 3.46, 36.4], [-5.24, 4.48, 36.31], [-1.44, 5.41, 36.18], [1.61, 3.67, 36.02], [-3.22, 6.44, 35.74], [-2.62, 4.05, 35.01], [-1.51, 2.34, 34.73], [-4.39, 5.07, 34.57], [-0.6, 6.01, 34.44], [0.64, 2.55, 34.35], [2.16, 4.77, 34.27], [-4.7, 3.77, 32.9], [-3.18, 6.0, 32.83], [-1.94, 2.54, 32.74], [1.85, 3.48, 32.61], [-1.03, 6.21, 32.45], [0.08, 4.5, 32.17], [0.68, 2.11, 31.43], [-4.15, 4.87, 31.19], [-1.09, 3.15, 31.0], [2.69, 4.07, 30.85], [-2.01, 5.1, 30.77], [-3.44, 2.83, 30.71], [-1.41, 1.88, 29.31], [0.09, 4.14, 29.31], [-4.49, 4.99, 29.19], [-0.77, 6.04, 29.02], [2.32, 4.31, 28.8], [-2.48, 7.06, 28.5], [-1.89, 4.72, 27.77], [-0.74, 2.99, 27.65], [-3.79, 5.69, 27.51], [-2.75, 2.14, 27.18], [1.29, 3.1, 27.47], [-0.05, 1.01, 27.19]], "largest_force_eV_per_A": 0.026}, "notes_on_the_results": {"warnings": ["The joined cell has rearranged, moving an atom of H in GaO₂H by 1.6 Å, and another search could end elsewhere.", "The crystals have begun to react or mix, and the values include that. These atoms have lost at least half of their shortest bonds to their own crystal, and are bonded to the other: 1 H of GaO₂H (from O to O) and 1 O of GaO₂H (from H to Zr)."]}, "run_times": ["structure search with the learned potential PET-MAD and D3 (156 atoms): 670 s on 16 vCPUs (AMD EPYC).", "r²SCAN+rVV10 potentials and edges of a bulk crystal in our DFT code, 2 runs (12 to 16 atoms): 6 to 7 s each on 16 vCPUs (AMD EPYC, Intel Xeon).", "HSE06 band edges of a bulk crystal in our DFT code, 2 runs (12 to 16 atoms): 7 to 9 s each on 16 vCPUs (AMD EPYC).", "r²SCAN+rVV10 relaxation of a slab in our DFT code, 3 runs (60 to 156 atoms): 61 to 877 s each on 16 vCPUs (Intel Xeon).", "r²SCAN+rVV10 single point of a slab in our DFT code, 3 runs (60 to 156 atoms): 33 to 188 s each on 16 vCPUs (Intel Xeon)."]}